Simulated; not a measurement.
{"material": "amorphous Al₇₅Mg₁₉Si₆ oxide", "family": "silicate, aluminate and oxynitride glasses", "design": {"Al": 75, "Mg": 19, "Sr": 0, "La": 0, "Y": 0, "Sc": 0, "Ta": 0, "Ti": 0, "nitrogen": 0}, "nominal_atomic_percent": {"Al": 30.8, "Mg": 7.8, "Si": 2.46, "O": 58.93}, "method": "One small cell of this glass, which a learned potential quenched from the melt. r²SCAN in the DFT code relaxed the atoms without spin, in a cell whose volume the potential had set, and HSE06 was run on the result. A gap lies between a cell's highest filled and lowest empty levels at Γ, so tail and defect states count. The formation energy is from the elements' crystals and O₂ and N₂ molecules, with no correction. The quench is many orders of magnitude faster than any real melt's, and the glass has no hydrogen or pores, so a deposited film may be denser or lighter. This composition may crystallise or unmix when it is really melted.", "check_against_measurements": "None of these values has been checked against measurements.", "atoms_in_the_cell": {"Al": 24, "Mg": 6, "O": 46, "Si": 2}, "shows_crystalline_order": false, "formation_energy_ev_per_atom": -3.085, "r2scan_gap_ev": 3.965, "hse06_gap_ev": 5.033, "relaxation": {"converged": true, "steps": 6, "energy_change_ev": -0.05, "largest_force_left_ev_per_angstrom": 0.053}, "structure_from_the_learned_potential": {"cubic_cell_side_angstrom": 9.727, "positions_angstrom": {"Al": [[4.348, 1.405, 0.888], [5.519, 4.703, 6.853], [7.478, 0.495, 0.529], [8.685, 0.227, 7.684], [9.64, 0.414, 3.051], [2.979, 0.968, 3.343], [2.75, 5.185, 5.749], [4.552, 7.844, 5.9], [1.347, 3.425, 3.61], [2.067, 7.755, 4.069], [2.927, 2.87, 7.831], [7.793, 3.337, 8.561], [7.155, 7.194, 6.25], [2.438, 3.755, 1.067], [7.318, 0.172, 5.321], [8.239, 6.246, 8.991], [7.136, 2.143, 2.57], [5.032, 0.496, 7.762], [5.478, 2.225, 5.079], [3.771, 5.565, 2.905], [9.257, 7.552, 3.462], [3.063, 8.221, 1.303], [0.13, 2.572, 6.216], [6.734, 4.955, 3.974]], "Mg": [[2.171, 0.075, 6.468], [5.208, 5.403, 0.077], [9.443, 5.486, 5.775], [6.629, 7.644, 3.193], [0.631, 4.811, 8.433], [8.893, 4.826, 1.853]], "O": [[7.628, 8.82, 6.793], [6.763, 1.458, 4.12], [5.516, 6.492, 6.726], [8.197, 6.185, 7.267], [8.411, 9.088, 4.01], [8.513, 4.596, 9.662], [7.432, 3.847, 2.798], [2.073, 3.691, 9.11], [6.037, 3.951, 5.317], [0.808, 8.644, 2.769], [2.911, 7.086, 2.643], [6.673, 6.751, 9.545], [2.634, 9.338, 4.579], [4.421, 7.466, 0.422], [0.653, 9.143, 7.636], [0.994, 4.113, 2.021], [5.991, 8.397, 4.984], [8.328, 6.618, 2.351], [4.037, 1.661, 8.753], [9.072, 3.581, 7.393], [3.823, 4.14, 6.852], [3.798, 4.851, 1.285], [6.171, 4.138, 8.383], [0.641, 6.846, 4.597], [3.955, 9.05, 7.037], [5.925, 1.249, 6.476], [3.985, 1.97, 4.331], [2.769, 4.529, 4.054], [5.974, 9.419, 9.034], [1.398, 5.245, 6.758], [3.274, 6.828, 5.253], [6.626, 8.778, 1.546], [1.216, 1.603, 3.443], [8.778, 9.094, 9.45], [6.08, 1.708, 1.2], [8.825, 1.146, 6.109], [8.509, 1.195, 1.916], [5.459, 5.92, 3.23], [3.763, 9.726, 1.92], [3.12, 2.309, 1.728], [7.907, 1.571, 8.804], [1.777, 2.027, 6.777], [7.669, 6.215, 4.81], [0.204, 6.773, 9.174], [1.85, 8.667, 0.186], [0.144, 3.669, 4.831]], "Si": [[0.522, 8.379, 9.105], [5.893, 8.104, 0.275]]}}, "structure_relaxed_by_dft": {"cubic_cell_side_angstrom": 9.727, "positions_angstrom": {"Al": [[4.335, 1.409, 0.889], [5.508, 4.694, 6.851], [7.483, 0.5, 0.527], [8.685, 0.211, 7.683], [9.662, 0.417, 3.041], [2.984, 0.947, 3.367], [2.738, 5.197, 5.754], [4.554, 7.842, 5.898], [1.359, 3.422, 3.611], [2.084, 7.748, 4.072], [2.911, 2.87, 7.834], [7.793, 3.342, 8.551], [7.155, 7.176, 6.25], [2.432, 3.759, 1.061], [7.335, 0.157, 5.314], [8.236, 6.261, 9.008], [7.138, 2.145, 2.576], [5.017, 0.493, 7.762], [5.481, 2.207, 5.088], [3.774, 5.567, 2.915], [9.296, 7.564, 3.409], [3.045, 8.228, 1.307], [0.123, 2.572, 6.206], [6.725, 4.949, 3.996]], "Mg": [[2.149, 0.056, 6.48], [5.196, 5.422, 0.079], [9.445, 5.503, 5.76], [6.649, 7.638, 3.194], [0.622, 4.818, 8.416], [8.892, 4.837, 1.852]], "O": [[7.614, 8.813, 6.798], [6.765, 1.452, 4.124], [5.512, 6.482, 6.722], [8.208, 6.201, 7.284], [8.435, 9.08, 3.996], [8.51, 4.601, 9.66], [7.427, 3.852, 2.807], [2.066, 3.703, 9.105], [6.036, 3.934, 5.323], [0.839, 8.663, 2.731], [2.909, 7.084, 2.638], [6.667, 6.771, 9.551], [2.642, 9.326, 4.591], [4.418, 7.469, 0.428], [0.632, 9.108, 7.626], [1.0, 4.12, 2.031], [5.999, 8.382, 4.987], [8.337, 6.636, 2.327], [4.028, 1.663, 8.751], [9.062, 3.588, 7.376], [3.813, 4.135, 6.85], [3.789, 4.861, 1.29], [6.164, 4.147, 8.385], [0.652, 6.837, 4.553], [3.949, 9.043, 7.04], [5.922, 1.255, 6.494], [3.99, 1.957, 4.341], [2.769, 4.531, 4.062], [5.953, 9.431, 9.047], [1.386, 5.275, 6.753], [3.285, 6.824, 5.245], [6.623, 8.787, 1.552], [1.233, 1.601, 3.461], [8.77, 9.074, 9.451], [6.075, 1.715, 1.205], [8.838, 1.131, 6.109], [8.51, 1.202, 1.92], [5.461, 5.916, 3.245], [3.756, 9.727, 1.922], [3.126, 2.327, 1.739], [7.913, 1.571, 8.801], [1.772, 2.023, 6.779], [7.673, 6.204, 4.81], [0.206, 6.764, 9.21], [1.865, 8.673, 0.149], [0.147, 3.674, 4.824]], "Si": [[0.521, 8.367, 9.1], [5.885, 8.117, 0.287]]}}, "run_times": ["a learned potential's quench at 7 K/ps in LAMMPS, 4 melts to a run, 4 runs (397 to 402 atoms): 3,719 to 5,230 s each on 4 vCPUs (AMD EPYC).", "a learned potential's quench of 6 small cells in LAMMPS (78 atoms): 343 s on 4 vCPUs (AMD EPYC).", "r²SCAN relaxation, 6 runs (78 atoms): 10 to 30 s each on 16 vCPUs (AMD EPYC, Intel Xeon).", "r²SCAN single point, 6 runs (78 atoms): 5 to 10 s each on 16 vCPUs (AMD EPYC).", "HSE06 single point, 6 runs (78 atoms): 11 to 23 s each on 16 vCPUs (AMD EPYC, Intel Xeon)."]}